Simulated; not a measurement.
{"formula": "Cr4P3", "space_group": "C2/m", "property": "Bader charges", "method": {"name": "r²SCAN, with Bader's analysis of the density", "program": "our DFT code", "known_error": "In our tests on over 100 crystals, our DFT code's and VASP's mean charges of an element differed by 0.01 e in the median, and by about 0.3 e at most, in perchlorates, where our DFT code's match a calculation with all the electrons."}, "notes": ["Sites are numbered by element in the order of the structure's list, and are given only where an element's atoms differ by 0.05 e or more.", "A Bader charge is not an oxidation state: in a salt it's usually smaller, and in an alloy it also counts how the atoms share the space.", "Our own script averages the atoms' charges, and gives any maximum of the density on a bond between two like atoms of a non-metal or metalloid to those atoms.", "Electrons between the atoms, as in an electride, count as an atom's unless the density has a maximum there.", "The remaining notes are on the crystal's structure and ground state.", "r²SCAN can give a metal moments that are too large, or that the real one lacks, and can choose the wrong order.", "r²SCAN's large moments on Cr made several metals' volumes over 5% too large in our tests."], "caution": "The crystal's structure or ground state is in some doubt; see the notes after the results.", "values": {"mean_charges_e": {"Cr": 0.92, "P": -1.23}, "charges_of_unlike_sites_e": {"Cr1": 1.06, "Cr2": 0.59, "Cr3": 1.05, "Cr4": 0.92, "Cr5": 0.89, "P1": -1.25, "P2": -1.34, "P3": -1.09}, "mean_basin_volumes_Å3": {"Cr": 10.3, "P": 18.5}}, "structure": {"cell": {"a": 12.758, "b": 3.486, "c": 8.844, "beta": 100.48}, "sites": [["Cr", "2a", 0, 0, 0], ["Cr", "2c", 0, 0, 0.5], ["Cr", "4i", 0.2215, 0, 0.1677], ["Cr", "4i", 0.3462, 0, 0.5622], ["Cr", "4i", 0.4339, 0, 0.2716], ["P", "4i", 0.064, 0, 0.2731], ["P", "4i", 0.1777, 0, 0.6453], ["P", "4i", 0.3621, 0, 0.0064]], "relaxed_in": "r²SCAN", "starting_structure": "a guess, made by putting other elements into another crystal's structure, and relaxing or resizing it with learned potentials"}, "ground_state": {"method": "r²SCAN", "program": "our DFT code", "energy_above_hull_meV_per_atom": 0, "magnetic_order": "antiferromagnetic"}, "notes_on_the_results": {"notes": ["The remaining notes are on the crystal's structure and ground state.", "Learned potentials relaxed some other structures of this formula and put them higher, and DFT didn't calculate them, so one may still be lower."]}, "run_times": {"this_property": ["Our DFT code, r²SCAN single point with Bader charges (28 atoms, 240 k-points, spin-polarised): 2.7 min on 16 vCPUs (AMD EPYC)."]}}